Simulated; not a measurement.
{"material": "Im-3m Li(100) on P6₃mc KSnAs(10-10)", "family": "metals on semiconductors and insulators", "design": {"substrate": "KSnAs", "film": "Li", "fit": 1}, "method": "One abrupt interface between two stoichiometric slabs in vacuum, at 0 K, with the film strained to the substrate. Indices are on the axes of each space group's standard setting. Each crystal was relaxed beforehand in r²SCAN+rVV10 in VASP. The learned potential PET-MAD ranked its faces and endings, and with D3 chose the arrangement, and but for magnetic metals and some other magnets set the film's thinning and inner displacements and each slab's far face, which DFT holds as they are. r²SCAN+rVV10 in our DFT code (PAW, 480 eV, dipole correction) relaxed up to 6 Å on each side of the interface, and the same atoms of each slab alone, for up to three pairs of endings. The values are those of the pair with the highest work of separation less the cost of its two cuts, which is the potential's less what the bare slabs gain in DFT. Band edges are those of the unstrained bulk crystals in HSE06, plus any spin–orbit shift from r²SCAN in VASP, lined up by the atoms' potentials in each slab's middle, and followed to the interface along any field there.", "check_against_measurements": {"summary": "The barriers were compared with published measurements on 249 pairs, whatever face was measured and with a pair's two barriers related by its measured gap, and were 0.45 eV off for electrons and 0.53 for holes (root mean square), with the largest misses on wide gaps. Their differences between two substrates under one metal beat predicting none, though for electrons only narrowly without the gaps of over 5 eV, but those between two metals on one substrate didn't: they were 0.44 eV off against 0.38, though 70% of those measured at 0.2 eV or more had the right sign. The works were compared with those of 62 pairs, mostly from liquid drops on ceramics or glass and then raised by 28% (the median by which the solid metals' calculated surface energies exceed their liquids' measured surface tensions), and were 0.76 J/m² too high on average, most of all on nitrides, SiC and diamond, and their differences were worse than predicting none (1.04 against 0.54 J/m²). The dipole is unchecked. Where two metals' barriers were calculated to differ by 0.65 eV or more, the measured difference was typically a third of that, so a ranking of metals is the calculation's, and may not hold in real contacts. The 25 electron barriers that were calculated at 0.6 eV or less, with 1.5 eV or more for holes, were 0.5 eV too low on average. About a fifth of the library was added after this comparison: most of its magnets, ordered alloys and semimetals, every crystal of over 24 atoms, and those with Pr, Nd or a noble gas. Eleven electron barriers with those metals, seven of them Cr's, were then 0.77 eV off, or 0.43 without Cr on BN, which was 2.2 eV too low. Three more were stopped unfinished.", "properties": {"electron barrier": {"bar": "missed, with an error in a change of substrate of 0.63 eV, against a bar of 0.40 and 1.31 for predicting no change", "least_change_taken_as_resolved": "0.65 eV"}, "hole barrier": {"bar": "missed, with an error in a change of substrate of 0.80 eV, against a bar of 0.40 and 1.71 for predicting no change", "least_change_taken_as_resolved": "0.8 eV"}}, "failed": {"a barrier's change between two metals on one substrate": "an error of 0.44 eV, against a bar of 0.40 and 0.38 for predicting no change", "work of separation": "an error in a change of 1.04 J/m², against a bar of 0.45 and 0.54 for predicting no change"}}, "known_limit": "Against measurements of liquid metals on crystals with a gap, this method's works of separation did worse than predicting no change. They are those of ideal, clean faces, and can be many times the measured ones, above all on diamond, SiC and nitrides.", "warnings": ["Nothing tests how far the two crystals would react in time, or whether this interface could be grown. Other faces, endings or oxygen contents can give very different values."], "caution": "Some of these results are doubtful; see the notes after them.", "substrate": {"formula": "KSnAs", "space_group": "P6_3mc", "lattice_lengths_A": [4.12, 4.12, 12.69], "face": "(10-10)", "cells_in_the_ending": 1, "outer_planes_before_relaxing": "Sn, KAs at 1.2 Å, KAs at 2.4 Å (the cut goes through a plane of Sn₂, and leaves it partly filled, with Sn)", "on_the_relaxed_bare_face": "each element's outermost atom lies at a depth of 0.0 Å for Sn, 0.0 Å for K and 0.4 Å for As", "hse06_gap_eV": 0.86, "r2scan_rvv10_gap_without_spin_orbit_coupling_eV": 0.72, "spin_orbit_coupling_included": true, "bare_ionisation_energy_eV": 3.09, "bare_electron_affinity_eV": 2.23}, "film": {"formula": "Li", "space_group": "Im-3m", "lattice_lengths_A": [3.474, 3.474, 3.474], "face": "(100)", "cells_in_the_ending": 1, "outer_planes_before_relaxing": "Li, Li at 1.7 Å", "note": "The lattice lengths are the unstrained crystal's, and the bare levels the strained film's.", "bare_work_function_eV": 3.04}, "fit": "13 cells of Li(100) on 3 of KSnAs(10-10), with [032] along [1-210], in 156.8 Å² and 217 atoms; the film is strained by +1.3% and −1.3% in the plane and +0.3% along its normal", "values": {"electron_barrier_eV": 0.32, "hole_barrier_eV": 0.54, "work_of_separation_J_per_m2": 0.93, "shortest_distance_across_A": 2.55, "interface_dipole_eV": 0.49}, "standard_errors": {"electron_barrier_eV": 0.07, "hole_barrier_eV": 0.07, "interface_dipole_eV": 0.07}, "definitions": {"electron_barrier_eV": "The substrate's conduction edge less the Fermi level.", "hole_barrier_eV": "The Fermi level less the substrate's valence edge.", "work_of_separation_J_per_m2": "The energy to part the interface into two relaxed slabs, with the film still strained.", "shortest_distance_across_A": "The shortest distance between an atom of the substrate and one of the film.", "interface_dipole_eV": "How far joining raises the film's levels against the substrate's, from where a common vacuum level puts them.", "standard_errors": "Rough allowances for tied endings, a field in a slab, charge in r²SCAN's bands or a semimetal's gap on the k-mesh. They aren't statistical, and leave out the method's own error."}, "search": ["the learned potential PET-MAD, with D3's dispersion, relaxed 32 placings, and has a work of separation of 1.02 J/m² for this one", "KSnAs ends, before relaxing and in one cell of its face, in Sn, KAs at 1.2 Å, KAs at 2.4 Å (the cut goes through a plane of Sn₂, and leaves it partly filled, with Sn)"], "other_endings": [], "bonding": "shortest distance across 2.55 Å (Li–As, the film's atom first); contacts within 1.17 times their covalent radii and 0.7 Å of both atoms' shortest: Li–As 9.6 per nm² at 2.55–2.88 Å, Li–Sn 8.9 per nm² at 2.70–3.00 Å, Li–K 4.5 per nm² at 3.22–3.50 Å", "structure": {"cell_A": [[12.359, 0.0, 0.0], [0.0, 12.69, 0.0], [0.0, 0.0, 50.4]], "symbols": "Sn K As K As Sn Sn K As K As Sn Sn K As K As Sn Sn K As K As Sn Sn K As K As Sn Sn K As K As Sn Sn K As K As Sn Sn K As K As Sn Sn K As K As Sn Sn K As K As Sn Sn K As K As Sn Sn K As K As Sn Sn K As K As Sn Sn K As K As Sn Sn K As K As Sn Sn K As K As Sn Sn K As K As Sn Sn K As K As Sn Sn K As K As Sn Sn K As K As Sn Sn K As K As Sn Li Li Li Li Li Li Li Li Li Li Li Li Li Li Li Li Li Li Li Li Li Li Li Li Li Li Li Li Li Li Li Li Li Li Li Li Li Li Li Li Li Li Li Li Li Li Li Li Li Li Li Li Li Li Li Li Li Li Li Li Li Li Li Li Li Li Li Li Li Li Li Li Li Li Li Li Li Li Li Li Li Li Li Li Li Li Li Li Li Li Li", "substrate_atoms": 126, "positions_from_the_learned_potential_A": [[2.03, 10.26, 7.62], [4.11, 0.61, 7.66], [4.09, 8.61, 7.96], [2.04, 6.09, 8.8], [2.05, 2.59, 9.03], [0.01, 9.98, 10.36], [12.35, 3.63, 10.36], [2.06, 0.16, 11.34], [2.07, 8.62, 11.53], [0.0, 6.35, 12.72], [0.0, 2.27, 12.72], [2.06, 9.93, 13.91], [2.06, 3.59, 13.91], [4.12, 0.0, 15.1], [4.12, 8.61, 15.1], [2.06, 6.35, 16.29], [2.06, 2.27, 16.29], [0.0, 9.93, 17.48], [0.0, 3.59, 17.48], [2.06, 0.0, 18.67], [2.06, 8.61, 18.67], [0.0, 6.35, 19.85], [0.0, 2.27, 19.85], [2.06, 9.93, 21.04], [2.06, 3.59, 21.04], [4.12, 0.0, 22.23], [4.12, 8.61, 22.23], [2.06, 6.35, 23.42], [2.06, 2.27, 23.42], [0.0, 9.93, 24.61], [0.0, 3.59, 24.61], [2.06, 0.0, 25.8], [2.06, 8.61, 25.8], [0.01, 6.42, 27.03], [12.33, 2.23, 27.0], [2.1, 10.01, 28.14], [2.03, 3.54, 28.19], [4.21, 0.19, 29.43], [4.16, 8.8, 29.51], [2.01, 6.44, 30.18], [1.98, 2.43, 30.74], [12.34, 4.09, 31.6], [6.15, 10.26, 7.62], [8.23, 0.61, 7.66], [8.21, 8.61, 7.96], [6.16, 6.09, 8.8], [6.17, 2.59, 9.03], [4.13, 9.98, 10.36], [4.11, 3.63, 10.36], [6.18, 0.16, 11.34], [6.19, 8.62, 11.53], [4.12, 6.35, 12.72], [4.12, 2.27, 12.72], [6.18, 9.93, 13.91], [6.18, 3.59, 13.91], [8.24, 0.0, 15.1], [8.24, 8.61, 15.1], [6.18, 6.35, 16.29], [6.18, 2.27, 16.29], [4.12, 9.93, 17.48], [4.12, 3.59, 17.48], [6.18, 0.0, 18.67], [6.18, 8.61, 18.67], [4.12, 6.35, 19.85], [4.12, 2.27, 19.85], [6.18, 9.93, 21.04], [6.18, 3.59, 21.04], [8.24, 0.0, 22.23], [8.24, 8.61, 22.23], [6.18, 6.35, 23.42], [6.18, 2.27, 23.42], [4.12, 9.93, 24.61], [4.12, 3.59, 24.61], [6.18, 0.0, 25.8], [6.18, 8.61, 25.8], [4.09, 6.36, 26.97], [4.1, 2.23, 26.98], [6.18, 10.02, 28.13], [6.19, 3.55, 28.04], [8.24, 0.02, 29.35], [8.27, 8.98, 29.6], [6.23, 6.4, 29.89], [6.22, 2.5, 30.58], [4.13, 4.03, 31.54], [10.26, 10.26, 7.62], [12.35, 0.61, 7.66], [12.33, 8.61, 7.96], [10.28, 6.09, 8.8], [10.29, 2.59, 9.03], [8.25, 9.98, 10.36], [8.23, 3.63, 10.36], [10.3, 0.16, 11.34], [10.31, 8.62, 11.53], [8.24, 6.35, 12.72], [8.24, 2.27, 12.72], [10.3, 9.93, 13.91], [10.3, 3.59, 13.91], [12.36, 0.0, 15.1], [12.36, 8.61, 15.1], [10.3, 6.35, 16.29], [10.3, 2.27, 16.29], [8.24, 9.93, 17.48], [8.24, 3.59, 17.48], [10.3, 0.0, 18.67], [10.3, 8.61, 18.67], [8.24, 6.35, 19.85], [8.24, 2.27, 19.85], [10.3, 9.93, 21.04], [10.3, 3.59, 21.04], [12.36, 0.0, 22.23], [12.36, 8.61, 22.23], [10.3, 6.35, 23.42], [10.3, 2.27, 23.42], [8.24, 9.93, 24.61], [8.24, 3.59, 24.61], [10.3, 0.0, 25.8], [10.3, 8.61, 25.8], [8.26, 6.42, 26.92], [8.25, 2.2, 26.95], [10.33, 10.04, 28.12], [10.27, 3.58, 28.11], [0.02, 0.02, 29.4], [0.03, 8.98, 29.62], [10.24, 6.44, 30.1], [10.2, 2.54, 30.68], [8.08, 4.1, 31.78], [6.7, 5.57, 42.78], [6.22, 8.01, 40.93], [6.7, 5.57, 39.25], [6.22, 8.0, 37.56], [6.61, 5.66, 36.0], [6.12, 8.61, 34.14], [6.46, 6.02, 33.16], [11.45, 6.55, 42.78], [10.98, 8.99, 40.93], [11.45, 6.54, 39.25], [10.98, 8.98, 37.56], [11.49, 6.59, 35.92], [10.71, 8.91, 34.19], [11.7, 6.46, 32.96], [8.6, 8.5, 42.78], [8.12, 10.94, 40.93], [8.6, 8.49, 39.25], [8.13, 10.93, 37.56], [8.46, 8.43, 35.79], [8.35, 10.94, 33.83], [8.33, 8.32, 32.2], [3.84, 7.52, 42.78], [3.37, 9.96, 40.93], [3.85, 7.52, 39.25], [3.37, 9.96, 37.56], [4.01, 7.54, 35.81], [3.14, 10.05, 34.02], [4.14, 7.96, 32.16], [0.99, 9.48, 42.78], [0.52, 11.92, 40.93], [0.99, 9.47, 39.25], [0.52, 11.91, 37.56], [0.92, 9.38, 35.8], [0.25, 11.59, 33.95], [0.43, 9.19, 32.21], [10.5, 11.43, 42.78], [10.03, 1.18, 40.93], [10.5, 11.42, 39.25], [10.03, 1.17, 37.56], [10.51, 11.2, 36.04], [10.04, 0.74, 34.55], [10.32, 10.05, 31.07], [7.65, 0.69, 42.78], [7.17, 3.13, 40.93], [7.65, 0.69, 39.25], [7.18, 3.12, 37.56], [7.34, 0.6, 35.57], [7.51, 3.3, 34.5], [8.14, 1.28, 32.3], [5.74, 10.45, 42.78], [5.27, 0.2, 40.93], [5.75, 10.45, 39.25], [5.27, 0.2, 37.56], [5.71, 10.55, 36.02], [5.48, 11.88, 33.45], [6.11, 9.85, 31.09], [2.89, 12.41, 42.78], [2.42, 2.15, 40.93], [2.9, 12.4, 39.25], [2.42, 2.15, 37.56], [3.0, 12.61, 35.54], [2.58, 0.27, 32.52], [2.62, 10.18, 30.99], [0.04, 1.67, 42.78], [11.93, 4.11, 40.93], [0.04, 1.66, 39.25], [11.93, 4.1, 37.56], [0.25, 1.54, 35.65], [12.26, 4.15, 34.48], [12.12, 1.43, 32.39], [9.55, 3.62, 42.78], [9.07, 6.06, 40.93], [9.55, 3.61, 39.25], [9.08, 6.05, 37.56], [9.74, 3.6, 36.06], [9.12, 5.94, 34.19], [10.19, 3.22, 33.21], [4.79, 2.64, 42.78], [4.32, 5.08, 40.93], [4.8, 2.64, 39.25], [4.32, 5.08, 37.56], [4.7, 2.6, 35.76], [4.15, 5.02, 34.15], [5.45, 2.09, 33.02], [1.94, 4.6, 42.78], [1.47, 7.03, 40.93], [1.94, 4.59, 39.25], [1.47, 7.03, 37.56], [2.04, 4.64, 36.09], [1.8, 7.08, 34.17], [2.28, 2.89, 33.46]], "relaxed_positions_A": [[2.03, 10.26, 7.62], [4.11, 0.61, 7.66], [4.09, 8.61, 7.96], [2.04, 6.09, 8.8], [2.05, 2.59, 9.03], [0.01, 9.98, 10.36], [12.35, 3.63, 10.36], [2.06, 0.16, 11.34], [2.07, 8.62, 11.53], [0.0, 6.35, 12.72], [0.0, 2.27, 12.72], [2.06, 9.93, 13.91], [2.06, 3.59, 13.91], [4.12, 0.0, 15.1], [4.12, 8.61, 15.1], [2.06, 6.35, 16.29], [2.06, 2.27, 16.29], [0.0, 9.93, 17.48], [0.0, 3.59, 17.48], [2.06, 0.0, 18.67], [2.06, 8.61, 18.67], [0.0, 6.35, 19.85], [0.0, 2.27, 19.85], [2.06, 9.93, 21.04], [2.06, 3.59, 21.04], [4.12, 0.0, 22.23], [4.12, 8.61, 22.23], [2.06, 6.35, 23.42], [2.06, 2.27, 23.42], [0.0, 9.93, 24.61], [0.0, 3.59, 24.61], [2.06, 0.0, 25.8], [2.06, 8.61, 25.8], [0.01, 6.44, 27.03], [12.34, 2.22, 26.99], [2.1, 10.03, 28.12], [2.04, 3.54, 28.19], [4.24, 0.2, 29.44], [4.16, 8.8, 29.5], [2.0, 6.46, 30.19], [2.01, 2.41, 30.75], [12.36, 4.08, 31.63], [6.15, 10.26, 7.62], [8.23, 0.61, 7.66], [8.21, 8.61, 7.96], [6.16, 6.09, 8.8], [6.17, 2.59, 9.03], [4.13, 9.98, 10.36], [4.11, 3.63, 10.36], [6.18, 0.16, 11.34], [6.19, 8.62, 11.53], [4.12, 6.35, 12.72], [4.12, 2.27, 12.72], [6.18, 9.93, 13.91], [6.18, 3.59, 13.91], [8.24, 0.0, 15.1], [8.24, 8.61, 15.1], [6.18, 6.35, 16.29], [6.18, 2.27, 16.29], [4.12, 9.93, 17.48], [4.12, 3.59, 17.48], [6.18, 0.0, 18.67], [6.18, 8.61, 18.67], [4.12, 6.35, 19.85], [4.12, 2.27, 19.85], [6.18, 9.93, 21.04], [6.18, 3.59, 21.04], [8.24, 0.0, 22.23], [8.24, 8.61, 22.23], [6.18, 6.35, 23.42], [6.18, 2.27, 23.42], [4.12, 9.93, 24.61], [4.12, 3.59, 24.61], [6.18, 0.0, 25.8], [6.18, 8.61, 25.8], [4.08, 6.39, 26.97], [4.09, 2.22, 26.97], [6.17, 10.03, 28.12], [6.19, 3.55, 28.04], [8.25, 0.02, 29.36], [8.26, 8.98, 29.6], [6.24, 6.42, 29.85], [6.25, 2.55, 30.6], [4.14, 4.06, 31.57], [10.26, 10.26, 7.62], [12.35, 0.61, 7.66], [12.33, 8.61, 7.96], [10.28, 6.09, 8.8], [10.29, 2.59, 9.03], [8.25, 9.98, 10.36], [8.23, 3.63, 10.36], [10.3, 0.16, 11.34], [10.31, 8.62, 11.53], [8.24, 6.35, 12.72], [8.24, 2.27, 12.72], [10.3, 9.93, 13.91], [10.3, 3.59, 13.91], [12.36, 0.0, 15.1], [12.36, 8.61, 15.1], [10.3, 6.35, 16.29], [10.3, 2.27, 16.29], [8.24, 9.93, 17.48], [8.24, 3.59, 17.48], [10.3, 0.0, 18.67], [10.3, 8.61, 18.67], [8.24, 6.35, 19.85], [8.24, 2.27, 19.85], [10.3, 9.93, 21.04], [10.3, 3.59, 21.04], [12.36, 0.0, 22.23], [12.36, 8.61, 22.23], [10.3, 6.35, 23.42], [10.3, 2.27, 23.42], [8.24, 9.93, 24.61], [8.24, 3.59, 24.61], [10.3, 0.0, 25.8], [10.3, 8.61, 25.8], [8.26, 6.43, 26.93], [8.25, 2.2, 26.95], [10.33, 10.05, 28.11], [10.28, 3.58, 28.11], [0.02, 0.02, 29.4], [0.03, 8.98, 29.6], [10.28, 6.46, 30.06], [10.21, 2.53, 30.67], [8.13, 4.16, 31.73], [6.69, 5.57, 42.87], [6.21, 8.01, 41.02], [6.69, 5.57, 39.34], [6.22, 8.0, 37.65], [6.6, 5.66, 36.01], [6.12, 8.54, 34.17], [6.42, 5.92, 33.12], [11.44, 6.55, 42.87], [10.97, 8.99, 41.02], [11.44, 6.54, 39.34], [10.97, 8.98, 37.65], [11.47, 6.59, 35.94], [10.71, 8.89, 34.2], [11.74, 6.42, 32.93], [8.59, 8.5, 42.87], [8.12, 10.94, 41.02], [8.59, 8.49, 39.34], [8.12, 10.93, 37.65], [8.45, 8.44, 35.83], [8.35, 10.94, 33.83], [8.31, 8.28, 32.18], [3.83, 7.53, 42.87], [3.36, 9.96, 41.02], [3.84, 7.52, 39.34], [3.36, 9.96, 37.65], [4.01, 7.56, 35.87], [3.14, 10.03, 34.03], [4.14, 7.95, 32.15], [0.98, 9.48, 42.87], [0.51, 11.92, 41.02], [0.98, 9.47, 39.34], [0.51, 11.91, 37.65], [0.9, 9.38, 35.84], [0.26, 11.6, 33.98], [0.42, 9.18, 32.19], [10.49, 11.43, 42.87], [10.02, 1.18, 41.02], [10.49, 11.42, 39.34], [10.02, 1.17, 37.65], [10.5, 11.18, 36.05], [10.02, 0.75, 34.6], [10.31, 10.03, 31.09], [7.64, 0.69, 42.87], [7.16, 3.13, 41.02], [7.64, 0.69, 39.34], [7.17, 3.12, 37.65], [7.32, 0.61, 35.62], [7.51, 3.31, 34.47], [8.16, 1.32, 32.29], [5.74, 10.45, 42.87], [5.26, 0.2, 41.02], [5.74, 10.45, 39.34], [5.26, 0.2, 37.65], [5.71, 10.54, 36.04], [5.47, 11.85, 33.49], [6.1, 9.87, 31.11], [2.88, 12.41, 42.87], [2.41, 2.15, 41.02], [2.89, 12.4, 39.34], [2.41, 2.15, 37.65], [3.0, 12.61, 35.57], [2.59, 0.28, 32.52], [2.66, 10.21, 31.02], [0.03, 1.67, 42.87], [11.92, 4.11, 41.02], [0.03, 1.66, 39.34], [11.92, 4.1, 37.65], [0.26, 1.55, 35.67], [12.26, 4.16, 34.51], [12.11, 1.41, 32.4], [9.54, 3.62, 42.87], [9.07, 6.06, 41.02], [9.54, 3.61, 39.34], [9.07, 6.05, 37.65], [9.75, 3.59, 36.07], [9.1, 5.92, 34.16], [10.19, 3.22, 33.2], [4.78, 2.64, 42.87], [4.31, 5.08, 41.02], [4.79, 2.64, 39.34], [4.31, 5.08, 37.65], [4.68, 2.58, 35.75], [4.1, 5.03, 34.2], [5.4, 2.04, 33.01], [1.93, 4.6, 42.87], [1.46, 7.04, 41.02], [1.94, 4.59, 39.34], [1.46, 7.03, 37.65], [2.03, 4.64, 36.13], [1.79, 7.09, 34.24], [2.25, 2.9, 33.47]], "largest_force_eV_per_A": 0.048}, "notes_on_the_results": {"warnings": ["The slab of KSnAs carries a field, by which its levels are put 0.44 eV lower at the interface than in its middle. The values are less sure for that.", "Alone, the slab of KSnAs has states deep in its gap, as a face that isn't fully reconstructed does. Its bare levels, the dipole and the work may therefore be far from a real surface's, and so may the line-up where the crystals hardly bond.", "The joined cell has rearranged, moving an atom of Li in Li by 2.6 Å, and another search could end elsewhere."]}, "run_times": ["structure search with the learned potential PET-MAD and D3 (217 atoms): 542 s on 16 vCPUs (AMD EPYC).", "r²SCAN+rVV10 potentials and edges of a bulk crystal in our DFT code (6 atoms): 12 s on 16 vCPUs (Intel Xeon).", "HSE06 band edges of a bulk crystal in our DFT code (6 atoms): 14 s on 16 vCPUs (AMD EPYC).", "r²SCAN+rVV10 relaxation of a slab in our DFT code, 3 runs (91 to 217 atoms): 53 to 979 s each on 16 vCPUs (Intel Xeon).", "r²SCAN+rVV10 single point of a slab in our DFT code, 2 runs (126 to 217 atoms): 248 to 570 s each on 60 vCPUs (AMD EPYC, Intel Xeon).", "r²SCAN+rVV10 single point of a slab in our DFT code (91 atoms): 128 s on 16 vCPUs (Intel Xeon)."]}